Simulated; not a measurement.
{"title": "Ordered monolayers of R–PO(OH)₂ (R = phenyl) on bare tetragonal W₂N(001), of the β-Mo₂N type", "method": "Plane-wave PAW DFT in VASP 6.6.1, at 0 K with no vibrations. rev-vdW-DF2 relaxed the structures, and r²SCAN+rVV10, optB88-vdW and BEEF-vdW are single points on those. The three vdW-DFs use VASP's recommended PAW datasets at 500 eV, and r²SCAN+rVV10 harder ones at 600 eV. The single points have real-space projectors, a dipole correction and on a metal a finer mesh of k-points than the relaxations. Smearing is Gaussian, of 0.15 eV on a metal and otherwise 0.03, and energies are extrapolated to none. At each density, rigid molecules with extended chains were packed from random starts, the learned potential PET-MAD-S with D3 relaxed and varied the best of those, and DFT relaxed the lowest few. The free molecule is the lowest of up to four conformers, with its chain extended. A second search on the potential began from the lowest arrangements of the heads and their protons that it had found with ethyl tails. Further searches started with a ring lying flat on the face, and at each density also with an upright molecule beside it. That one was free to leave the face.", "known_errors": "This kind of calculation missed our marks against measured monolayers, each of which was compared at its measured density, or else at the one with the lowest energy per molecule. For 33 layers the change of work function was off by 0.5 to 0.6 eV (69 to 87%, by the functional), mostly too negative, which is about as poor as guessing one value. Only 8 of those were measured from a clean face, and there rev-vdW-DF2 was off by 0.4 eV (56%). The tilts of 22 were off by 23° (109%), mostly too large. The thicknesses of 13 were off by 18%, and the densities of 18 by 19%, both mostly too small. The energies are unchecked. A second, harder search of 55 random layers found a packing over 0.1 eV lower for 3 of them, by up to 0.3 eV (16%). It moved their changes of work function, which depend strongly on the packing, by about 0.14 eV (12%) on average, and by up to 1.6 eV. Finer k-points moved 16 layers' energies by at most 0.02 eV (0.3% on average). The layer is a perfect crystal with at most three molecules in its cell, on a flat face. So small a cell can space the heads unevenly, which overstates a layer's crowding. A real layer has disordered chains, domains and pinholes, and may rebuild the face, as thiolates do on Cu, Ag and Au by binding adatoms. The search started from the stated form of the head, with acidic protons free to move, so another form may be lower. No barrier to forming the layer, or to its falling apart, was calculated. The energies leave out the entropy that a gas loses on binding, and any solvent, so they don't by themselves say which density forms. ", "face": {"name": "bare tetragonal W₂N(001), of the β-Mo₂N type", "made": "The slab was cut from the bulk crystal, with 4 atomic layers. The lowest 2 are held at the bulk's places. The best arrangements from annealing with the learned potential PET-MAD-S were at most 0.01 eV lower in DFT. It keeps the lattice constants of r²SCAN+rVV10, and was relaxed again in each layer's own cell.", "caveat": "This ordered crystal is a model of the cubic phase, whose N atoms are disordered.", "known_error": "The values are for the face as it was prepared, unless a doubt says otherwise. "}, "molecule": {"formula": "C₆H₇O₃P", "smiles": "OP(=O)(O)c1ccccc1", "R": "phenyl"}, "equation": "R–PO(OH)₂ → RPO₃H* + ½ H₂", "notation": "* marks what is on the face, and a negative energy is downhill from the clean face and the gas. A tilt is from the face's normal, and the thickness runs from the clean face's highest atom to each molecule's highest, both other than H, and is averaged over the cell's molecules. The change of work function is that of the vacuum level over the face, against that under the slab.", "layers": [{"molecules_per_nm²": 3.64, "area_per_molecule_Å²": 27.5, "molecules_in_the_cell": 2, "k_points": "5×7", "energy_of_the_equation_per_molecule_eV": {"rev-vdW-DF2": -3.79, "r²SCAN+rVV10": -4.17, "optB88-vdW": -4.02, "BEEF-vdW": -3.25}, "energy_per_area_in_rev-vdW-DF2_eV_per_nm²": -13.8, "work_function_of_the_clean_slab_eV": {"rev-vdW-DF2": 4.23, "r²SCAN+rVV10": 3.92, "optB88-vdW": 4.23, "BEEF-vdW": 4.18}, "tilt_of_each_tail_degrees": [27, 26], "thickness_Å": 6.7, "each_molecule's_bonds_to_the_face_Å": ["O–W 2.11, O–W 2.16", "O–W 2.08, O–W 2.20"], "packings_relaxed_with_the_potential": 236, "DFT's_other_packings_above_it_eV_per_molecule": [0.05, 0.09]}], "structure_of_one_layer": {"molecules_per_nm²": 3.64, "cell_Å": [[-3.026, 9.077, 0.0], [-6.051, 0.0, 0.0], [0.0, 0.0, 36.0]], "atoms_Å": ["W -6.05 3.03 1.00 held", "N -1.51 1.51 1.14 held", "W 0.00 0.00 1.29 held", "W -4.54 1.51 2.96 held", "N -3.03 0.00 3.10 held", "W -7.56 7.56 3.25 held", "W -0.01 -0.03 5.16", "N -4.55 7.56 5.06", "W -3.02 6.07 5.39", "W -7.53 7.53 7.05", "N -6.01 6.04 7.25", "W -4.50 7.64 7.16", "W -3.03 -0.00 1.00 held", "N -7.56 7.56 1.14 held", "W -6.05 6.05 1.29 held", "W -4.54 7.56 2.96 held", "N -3.03 6.05 3.10 held", "W -4.54 4.54 3.25 held", "W -6.05 6.07 5.10", "N -1.51 4.55 5.06", "W -6.06 3.06 5.36", "W -4.58 4.53 6.99", "N -3.05 3.03 7.36", "W -1.58 4.53 7.16", "W -3.03 6.05 1.00 held", "N -4.54 4.54 1.14 held", "W -3.03 3.03 1.29 held", "W -1.51 4.54 2.96 held", "N -6.05 3.03 3.10 held", "W -1.51 1.51 3.25 held", "W -3.00 3.03 5.16", "N -4.55 1.51 5.09", "W -3.02 0.00 5.38", "W -1.52 1.51 7.04", "N 0.06 0.03 7.32", "W -4.56 1.59 7.10", "O -1.56 -1.17 9.30", "P -1.22 0.20 9.98", "O -1.66 1.39 9.14", "O 0.31 0.22 10.31", "C -2.04 0.35 11.57", "C -1.48 -0.24 12.71", "C -2.10 -0.09 13.94", "C -3.28 0.65 14.05", "C -3.84 1.24 12.91", "C -3.22 1.11 11.67", "H 0.83 -0.57 9.91", "H -0.55 -0.81 12.62", "H -1.66 -0.55 14.83", "H -3.77 0.77 15.02", "H -4.77 1.81 12.99", "H -3.64 1.59 10.79", "O -7.74 4.74 9.22", "P -7.29 5.97 10.00", "O -7.59 7.31 9.24", "O -5.76 5.92 10.34", "C -8.11 5.90 11.59", "C -9.29 5.16 11.74", "C -9.90 5.07 13.00", "C -9.32 5.70 14.10", "C -8.14 6.44 13.96", "C -7.53 6.54 12.70", "H -5.23 6.71 9.96", "H -9.72 4.65 10.88", "H -10.83 4.51 13.10", "H -9.80 5.62 15.08", "H -7.69 6.93 14.82", "H -6.60 7.11 12.59"]}, "run_times": ["rev-vdW-DF2 relaxation of a molecule in VASP, with the learned potential PET-MAD-S choosing the steps, 2 runs (17 atoms): 363 to 450 s each on 32 vCPUs (AMD EPYC, Intel Xeon).", "single points of a molecule in VASP, in rev-vdW-DF2, optB88-vdW, BEEF-vdW (17 atoms): 207 s on 32 vCPUs (Intel Xeon).", "single points of a molecule in VASP, in r²SCAN+rVV10 (17 atoms): 248 s on 32 vCPUs (AMD EPYC).", "rev-vdW-DF2 relaxation of a molecule in VASP, with the learned potential PET-MAD-S choosing the steps (2 atoms): 160 s on 8 vCPUs (AMD EPYC).", "single points of a molecule in VASP, in rev-vdW-DF2, optB88-vdW, BEEF-vdW (2 atoms): 206 s on 8 vCPUs (AMD EPYC).", "single points of a molecule in VASP, in r²SCAN+rVV10 (2 atoms): 183 s on 8 vCPUs (AMD EPYC).", "search over packings with the learned potential PET-MAD-S and D3, 8 runs (60 to 68 atoms): 535 to 961 s each on 32 vCPUs (AMD EPYC, Intel Xeon).", "rev-vdW-DF2 relaxation in VASP, with the learned potential PET-MAD-S choosing the steps, 3 runs (68 atoms): 2,615 to 3,598 s each on 32 vCPUs (AMD EPYC).", "rev-vdW-DF2 relaxation in VASP, with the learned potential PET-MAD-S choosing the steps, 2 runs (36 atoms): 3,187 to 3,772 s each on 16 vCPUs (Intel Xeon).", "single points in VASP, in rev-vdW-DF2, optB88-vdW, BEEF-vdW (68 atoms): 3,453 s on 32 vCPUs (Intel Xeon).", "single points in VASP, in r²SCAN+rVV10, 2 runs (36 to 68 atoms): 3,839 to 5,302 s each on 32 vCPUs (AMD EPYC, Intel Xeon).", "single points in VASP, in rev-vdW-DF2, with spin (68 atoms): 1,684 s on 32 vCPUs (Intel Xeon).", "single points in VASP, in rev-vdW-DF2, optB88-vdW, BEEF-vdW (36 atoms): 4,484 s on 16 vCPUs (AMD EPYC)."]}